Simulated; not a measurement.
{"series": "Pd clusters on bare RuAl(110)", "what_changes": "the number of atoms", "about": "These values are gathered from the members' own records, and the series may have further members that aren't given here. A pair of members is compared in the methods that have both. The methods disagree on it if two put it in opposite orders, each by more than any stated margin, and it's otherwise too close to tell if one is within that margin. Signs are counted likewise. A percentage is null where the mean size is within the margin. Agreement between methods doesn't show that they're right.", "quantities": [{"quantity": "binding of the last atom, against a lone adatom, in eV", "methods_and_checks": ["Slab DFT in our DFT code, on the lowest flat and heaped clusters that a search with learned potentials and DFT found. Each semilocal method relaxed those, and any hybrid's or VASP's values are single points. A positive binding is a gain. One that breaks or much stretches a bond of the slab counts as reacted, and is used only where no other was found, or where most clusters react. A cluster is heaped if an atom sits on top of others, or stands over 1.2 Å above one and clearly further from the slab, so an upright one counts. Any other is called flat, and can be tilted, puckered or even three-dimensional. Either may be a saddle. This method missed our own marks against measurements. In r²SCAN+rVV10, dimers' binding on metals had a median error of 47% (0.09 eV; always guessing the measured median gives 34%), too strong in 6 of 14, with the right sign in 10 of 11 changes over 0.1 eV. Lone atoms' binding, nearly all on metals, had a median error of 26% (0.53 eV; always guessing the measured median gives 15%), too strong in 21 of 26, with the right sign in 48 of 62 changes over 0.1 eV. Whether the flat cluster of six is the lower gave the observed wetting in 50 of 59 pairs, and wrongly said 'wets' in 9 and 'does not wet' in 0, while guessing that metals alone are wetted gets 50. No nitride, silica or passivated face was among these. The search can miss a form's lowest cluster, and the slab, its mesh or a sheet's cell can be too small. A search of twice the effort from another seed, on 25 random pairs whose surface mostly stays intact, ended over 0.1 eV lower for 8 of 129 structures and as much higher for 1 (by at most 1.2 eV, or 11% of that one's binding against free atoms). It found 6 forms that the first hadn't, and missed 3. With a denser mesh (and a metal one layer thicker) or a wider sheet, the binding per atom of 12 clusters of four against free atoms moved by at most 0.09 eV (2%). Heaped less flat moved by at most 0.11 eV (10% of its mean size), but for one case whose new search missed the lowest heap, by 2.0 eV."], "members": [{"member": "2 atoms", "note": "Its own record lists doubts.", "PBEsol": 0.08, "r²SCAN+rVV10": 0.09, "RPBE": 0.01}, {"member": "3 atoms", "note": "Its own record lists doubts.", "PBEsol": 0.29, "r²SCAN+rVV10": 0.15, "RPBE": 0.07}, {"member": "4 atoms", "note": "Its own record lists doubts.", "PBEsol": 0.24, "r²SCAN+rVV10": 0.14, "RPBE": 0.13}, {"member": "5 atoms", "note": "Its own record lists doubts.", "PBEsol": 0.4, "r²SCAN+rVV10": 0.41, "RPBE": 0.2}, {"member": "6 atoms", "note": "Its own record lists doubts.", "PBEsol": 0.41, "r²SCAN+rVV10": 0.22, "RPBE": 0.11}], "agreement": {"margin": 0.05, "all methods": {"on_each_member's_sign": {"agree": 4, "disagree": 0, "too_close_to_tell": 1}, "on_each_pair's_order": {"agree": 5, "disagree": 0, "too_close_to_tell": 5}}, "r²SCAN+rVV10 against PBEsol": {"on_each_member's_sign": {"agree": 5, "disagree": 0}, "on_each_pair's_order": {"agree": 7, "disagree": 0, "too_close_to_tell": 3}, "mean_difference": -0.082, "mean_absolute_difference_as_percent_of_the_mean_size": 31.7, "mean_absolute_difference_in_changes_between_members_as_percent_of_their_mean_size": 67.1}, "RPBE against PBEsol": {"on_each_member's_sign": {"agree": 4, "disagree": 0, "too_close_to_tell": 1}, "on_each_pair's_order": {"agree": 6, "disagree": 0, "too_close_to_tell": 4}, "mean_difference": -0.18, "mean_absolute_difference_as_percent_of_the_mean_size": 63.4, "mean_absolute_difference_in_changes_between_members_as_percent_of_their_mean_size": 69.5}}}, {"quantity": "energy per atom over the bulk metal, in eV", "methods_and_checks": ["Slab DFT in our DFT code, on the lowest flat and heaped clusters that a search with learned potentials and DFT found. Each semilocal method relaxed those, and any hybrid's or VASP's values are single points. A positive binding is a gain. One that breaks or much stretches a bond of the slab counts as reacted, and is used only where no other was found, or where most clusters react. A cluster is heaped if an atom sits on top of others, or stands over 1.2 Å above one and clearly further from the slab, so an upright one counts. Any other is called flat, and can be tilted, puckered or even three-dimensional. Either may be a saddle. This method missed our own marks against measurements. In r²SCAN+rVV10, dimers' binding on metals had a median error of 47% (0.09 eV; always guessing the measured median gives 34%), too strong in 6 of 14, with the right sign in 10 of 11 changes over 0.1 eV. Lone atoms' binding, nearly all on metals, had a median error of 26% (0.53 eV; always guessing the measured median gives 15%), too strong in 21 of 26, with the right sign in 48 of 62 changes over 0.1 eV. Whether the flat cluster of six is the lower gave the observed wetting in 50 of 59 pairs, and wrongly said 'wets' in 9 and 'does not wet' in 0, while guessing that metals alone are wetted gets 50. No nitride, silica or passivated face was among these. The search can miss a form's lowest cluster, and the slab, its mesh or a sheet's cell can be too small. A search of twice the effort from another seed, on 25 random pairs whose surface mostly stays intact, ended over 0.1 eV lower for 8 of 129 structures and as much higher for 1 (by at most 1.2 eV, or 11% of that one's binding against free atoms). It found 6 forms that the first hadn't, and missed 3. With a denser mesh (and a metal one layer thicker) or a wider sheet, the binding per atom of 12 clusters of four against free atoms moved by at most 0.09 eV (2%). Heaped less flat moved by at most 0.11 eV (10% of its mean size), but for one case whose new search missed the lowest heap, by 2.0 eV."], "members": [{"member": "2 atoms", "note": "Its own record lists doubts.", "PBEsol": 0.11, "r²SCAN+rVV10": 0.09, "RPBE": -0.17}, {"member": "3 atoms", "note": "Its own record lists doubts.", "PBEsol": 0.03, "r²SCAN+rVV10": 0.06, "RPBE": -0.19}, {"member": "4 atoms", "note": "Its own record lists doubts.", "PBEsol": 0.0, "r²SCAN+rVV10": 0.04, "RPBE": -0.22}, {"member": "5 atoms", "note": "Its own record lists doubts.", "PBEsol": -0.05, "r²SCAN+rVV10": -0.02, "RPBE": -0.25}, {"member": "6 atoms", "note": "Its own record lists doubts.", "PBEsol": -0.09, "r²SCAN+rVV10": -0.03, "RPBE": -0.25}], "agreement": {"margin": 0.04, "all methods": {"on_each_member's_sign": {"agree": 0, "disagree": 2, "too_close_to_tell": 3}, "on_each_pair's_order": {"agree": 5, "disagree": 0, "too_close_to_tell": 5}}, "r²SCAN+rVV10 against PBEsol": {"on_each_member's_sign": {"agree": 1, "disagree": 0, "too_close_to_tell": 4}, "on_each_pair's_order": {"agree": 7, "disagree": 0, "too_close_to_tell": 3}, "mean_difference": 0.028, "mean_absolute_difference_as_percent_of_the_mean_size": 64.3, "mean_absolute_difference_in_changes_between_members_as_percent_of_their_mean_size": 35.4}, "RPBE against PBEsol": {"on_each_member's_sign": {"agree": 2, "disagree": 1, "too_close_to_tell": 2}, "on_each_pair's_order": {"agree": 5, "disagree": 0, "too_close_to_tell": 5}, "mean_difference": -0.216, "mean_absolute_difference_as_percent_of_the_mean_size": 385.7, "mean_absolute_difference_in_changes_between_members_as_percent_of_their_mean_size": 54.2}}}, {"quantity": "heaped less flat, for the whole cluster (positive if flat is lower), in eV", "methods_and_checks": ["Slab DFT in our DFT code, on the lowest flat and heaped clusters that a search with learned potentials and DFT found. Each semilocal method relaxed those, and any hybrid's or VASP's values are single points. A positive binding is a gain. One that breaks or much stretches a bond of the slab counts as reacted, and is used only where no other was found, or where most clusters react. A cluster is heaped if an atom sits on top of others, or stands over 1.2 Å above one and clearly further from the slab, so an upright one counts. Any other is called flat, and can be tilted, puckered or even three-dimensional. Either may be a saddle. This method missed our own marks against measurements. In r²SCAN+rVV10, dimers' binding on metals had a median error of 47% (0.09 eV; always guessing the measured median gives 34%), too strong in 6 of 14, with the right sign in 10 of 11 changes over 0.1 eV. Lone atoms' binding, nearly all on metals, had a median error of 26% (0.53 eV; always guessing the measured median gives 15%), too strong in 21 of 26, with the right sign in 48 of 62 changes over 0.1 eV. Whether the flat cluster of six is the lower gave the observed wetting in 50 of 59 pairs, and wrongly said 'wets' in 9 and 'does not wet' in 0, while guessing that metals alone are wetted gets 50. No nitride, silica or passivated face was among these. The search can miss a form's lowest cluster, and the slab, its mesh or a sheet's cell can be too small. A search of twice the effort from another seed, on 25 random pairs whose surface mostly stays intact, ended over 0.1 eV lower for 8 of 129 structures and as much higher for 1 (by at most 1.2 eV, or 11% of that one's binding against free atoms). It found 6 forms that the first hadn't, and missed 3. With a denser mesh (and a metal one layer thicker) or a wider sheet, the binding per atom of 12 clusters of four against free atoms moved by at most 0.09 eV (2%). Heaped less flat moved by at most 0.11 eV (10% of its mean size), but for one case whose new search missed the lowest heap, by 2.0 eV."], "members": [{"member": "4 atoms", "note": "Its own record lists doubts.", "PBEsol": 1.63, "r²SCAN+rVV10": 1.62, "RPBE": 1.39}, {"member": "5 atoms", "note": "Its own record lists doubts.", "PBEsol": 1.48, "r²SCAN+rVV10": 1.69, "RPBE": 1.46}, {"member": "6 atoms", "note": "Its own record lists doubts.", "PBEsol": 1.34, "r²SCAN+rVV10": 1.35, "RPBE": 1.18}], "agreement": {"margin": 0.05, "all methods": {"on_each_member's_sign": {"agree": 3, "disagree": 0}, "on_each_pair's_order": {"agree": 2, "disagree": 1}}, "r²SCAN+rVV10 against PBEsol": {"on_each_member's_sign": {"agree": 3, "disagree": 0}, "on_each_pair's_order": {"agree": 2, "disagree": 1}, "mean_difference": 0.07, "mean_absolute_difference_as_percent_of_the_mean_size": 5.2, "mean_absolute_difference_in_changes_between_members_as_percent_of_their_mean_size": 75.9}, "RPBE against PBEsol": {"on_each_member's_sign": {"agree": 3, "disagree": 0}, "on_each_pair's_order": {"agree": 2, "disagree": 1}, "mean_difference": -0.14, "mean_absolute_difference_as_percent_of_the_mean_size": 9.4, "mean_absolute_difference_in_changes_between_members_as_percent_of_their_mean_size": 75.9}}}]}